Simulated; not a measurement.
{"series": "Thermal ALD from MoF5 and SiH4", "what_changes": "the film or its face", "about": "These values are gathered from the members' own records, and the series may have further members that aren't given here. A pair of members is compared in the methods that have both. The methods disagree on it if two put it in opposite orders, each by more than any stated margin, and it's otherwise too close to tell if one is within that margin. Signs are counted likewise. A percentage is null where the mean size is within the margin. Agreement between methods doesn't show that they're right.", "quantities": [{"quantity": "the lowest temperature at which the film grows, limited or not, in K", "methods_and_checks": ["Our own mean-field simulations of thermal ALD on one face of the film, every 25 °C from 50 to 650 °C, with rate constants from plane-wave DFT: rev-vdW-DF2's structures and vibrations, and each functional's single points. The model has only the film's own surface and buries free carbon only where a quantity says so, so it can miss the decomposition that ends a real window. It assumes that by-products never return, so that an uphill cycle can run, that a dose of Si or B limits itself, and that just one layer of a compound film can react in a cycle, and mixes freely. It also assumes that H and a co-reactant's own species don't crowd the precursor's, though in DFT's layers they do. Many windows rest on that, so a note gives rev-vdW-DF2's value with shared crowding where it differs. Each cycle has its own list of steps, whose choice can change a carbon-bearing precursor's growth hundreds of times, and decide whether there is any. A full layer can jam, since a step's products need their whole size in it, which can give a false lack of growth. Growth can be very sensitive to those sizes: making one residue 7% smaller cut one cycle's a hundredfold, and giving fragments that differ only in H their own sizes, in place of one, moved some onsets by over 200 K, in several functionals alike. Growth counts as the film's where it's near its composition, the precursor doesn't go on depositing with its residues, and no one foreign solid stays favoured, with over one atom a nm² of its foreign elements on the face, through all the doses (in unlimited growth, the precursor's) of the last cycle, or of most of the last ones where they swing. One usually is after some dose, so a real film may be impure. Growth doesn't count as self-limited where a longer dose of the precursor, or of a co-reactant with Al or Zn, was found to raise the deposit steeply, to several layers. All four functionals put every checked deposition from a halide, a carbonyl or RuO4 too far uphill, by about half of its enthalpy's mean size, so a lack of growth, or etching, may be false even where they agree. This model missed our pass mark against published processes (70% of each outcome right, and temperatures within 50 K, better than guessing their median and 75% in order). So did an earlier version, whose cases guided its changes. It ran at its own doses, on flat faces, and is fitted to no case, but wasn't built blind to any. Growth counted, self-limited or not, at any temperature that the paper tried, unless one foreign solid stayed favoured. The figures are rev-vdW-DF2's. Its new cases are too few for a pass. Of 6 processes that grew the metal, it grew it in 3, but all of those are just old cases with one more dose. In 6 that grew an oxide or a nitride, it grew no metal, but nothing else either. For 7 precursors, its temperatures of decomposition were a mean 219 K from the published ones (42% of the absolute temperature; +162 K with its sign), or 120 K (23%; +40 K) if their carbon can become graphite, against 85 K for guessing their median. Many of the published ones are only upper bounds, and one is disputed. On the old cases, which are no test of the changes, it grew the metal in 19 of the 24 that did (RPBE in 4, and rev-vdW-DF2 in 2 if every adsorbate crowds every other), and wrongly in 3 of the 11 that didn't. It was off by 78 K (16%; +58 K) in 18 lowest reported temperatures of growth, against 47 K for guessing, and by 267 K (50%; +255 K) in 8 of decomposition, or 126 K (24%; +37 K) with graphite, against 86 K. Temperatures outside 50 to 650 °C count as those ends, and without graphite 9 of the 15 precursors didn't decompose below 650 °C. Most of the processes that grew the metal burn the ligands of Ru, Rh or Ir, and none confirms the model's growth from a chloride, or of a silicide or an aluminide. The model also missed our pass mark on published processes for Co, Cu, Ni, Pt, W and four nitrides, with no silicide or aluminide among them. They were listed beforehand, but the model was then changed after runs on closely related cycles, and a few weren't calculated. In rev-vdW-DF2 it grew the metal in 13 of 15 that did (7 if every adsorbate crowds every other, and 4 in RPBE), though two of those were only a Cu precursor's own decomposition. The count stayed at 13 until more of nitrogen's steps were added, which made it 14, but that came after these results had been seen, so the gain is no test. It grew the metal in just 2 of 12 more that had been set aside as poorer tests. It grew a conducting nitride in 2 of 10 that did, and only from 450 °C. Of 28 that gave an oxide, another nitride or nothing, it wrongly grew the conductor in 11 (4 with that crowding), and nothing in 14. With O₂ or O₃ as the only co-reactant, all 12 processes of Co, Cu, Ni and W really gave oxides, but it gave the metal in 7. It was off by a mean 122 K (23% of the absolute temperature; +89 K with its sign) in 11 lowest reported temperatures of growth, most of all on the nitrides, against 79 K for guessing their median. In 11 temperatures of decomposition, many only bounds and none on Cu or Ni, it was off by 264 K (51%; +264 K), or 135 K (26%; +84 K) with graphite, against 66 K. Those figures count as 650 °C the 2 that didn't grow below that, and the 7 that didn't decompose (1 with graphite)."], "members": [{"member": "Mo(110)", "note": "With shared crowding, none. The cycles already deposit from 323 K in rev-vdW-DF2 (solid MoSi2), 323 K in r²SCAN+rVV10 (solid MoSi2) and 323 K in optB88-vdW (solid MoSi2), and only the favouring of that solid keeps this from counting. How much of it would form wasn't calculated. At 250 °C rev-vdW-DF2 favours solid Si after SiH4, by 2.54 eV an atom. The model keeps such atoms on top, for another dose to remove, so a real film may be less pure, or that solid. That rate is an upper bound, and the pressure can be several powers of ten off, so any etching, onset or end of growth there is unsure.", "rev-vdW-DF2": 348.0, "r²SCAN+rVV10": 398.0, "optB88-vdW": 348.0, "RPBE": 423.0}, {"member": "Mo₃Si(110)", "note": "None up to 923 K in rev-vdW-DF2, r²SCAN+rVV10, optB88-vdW and RPBE. That rate is an upper bound, and the pressure can be several powers of ten off, so any etching, onset or end of growth there is unsure. In rev-vdW-DF2 at 175 to 400 °C a dose converts or removes nearly all of the main solid in the one layer within reach, so with a deeper reach it might go on. Near or below the simulated amounts of F*, DFT's layers rebuild the face or react, so their saturation is unsure, and a real face may go on reacting."}, {"member": "Mo₅Si₃(110)", "note": "None up to 923 K in rev-vdW-DF2, r²SCAN+rVV10, optB88-vdW and RPBE. Any metal from the precursor by itself grows at this compound face's rates, though it would soon cover the face, so such growth may be false. That rate is an upper bound, and the pressure can be several powers of ten off, so any etching, onset or end of growth there is unsure. Growth counts as self-limited at 300 to 650 °C in r²SCAN+rVV10, though it's unlimited at a lower temperature. Only thresholds tell the two apart, so it may still rise in step with the dose. Near or below the simulated amounts of F*, DFT's layers rebuild the face or react, so their saturation is unsure, and a real face may go on reacting."}, {"member": "hexagonal MoSi₂(10-11)", "note": "With shared crowding, 623 K. That rate is an upper bound, and the pressure can be several powers of ten off, so any etching, onset or end of growth there is unsure. In rev-vdW-DF2 at 125 to 400 °C a dose converts or removes nearly all of the main solid in the one layer within reach, so with a deeper reach it might go on. Near or below the simulated amounts of F*, DFT's layers rebuild the face or react, so their saturation is unsure, and a real face may go on reacting.", "rev-vdW-DF2": 423.0, "optB88-vdW": 448.0, "RPBE": 673.0}, {"member": "tetragonal MoSi₂(110)", "note": "With shared crowding, 398 K. Any metal from the precursor by itself grows at this compound face's rates, though it would soon cover the face, so such growth may be false. That rate is an upper bound, and the pressure can be several powers of ten off, so any etching, onset or end of growth there is unsure. Such swings need the model's uniform layer, and may not be real. In rev-vdW-DF2 at 175 to 400 °C a dose converts or removes nearly all of the main solid in the one layer within reach, so with a deeper reach it might go on.", "rev-vdW-DF2": 373.0, "r²SCAN+rVV10": 423.0, "optB88-vdW": 348.0, "RPBE": 398.0}, {"member": "tetragonal MoSi₂(112)", "note": "None up to 923 K in RPBE. With shared crowding, none. Any metal from the precursor by itself grows at this compound face's rates, though it would soon cover the face, so such growth may be false. That rate is an upper bound, and the pressure can be several powers of ten off, so any etching, onset or end of growth there is unsure. Only thresholds tell the two apart, so it may still rise in step with the dose. In rev-vdW-DF2 at 400 °C a dose converts or removes nearly all of the main solid in the one layer within reach, so with a deeper reach it might go on. Near or below the simulated amounts of F* and Si*, DFT's layers rebuild the face or react, so their saturation is unsure, and a real face may go on reacting.", "rev-vdW-DF2": 648.0, "r²SCAN+rVV10": 573.0, "optB88-vdW": 598.0}]}, {"quantity": "the lowest temperature at which the precursor by itself goes on depositing its metal, or a carbide, nitride, oxide or phosphide of it, in K", "methods_and_checks": ["Our own mean-field simulations of thermal ALD on one face of the film, every 25 °C from 50 to 650 °C, with rate constants from plane-wave DFT: rev-vdW-DF2's structures and vibrations, and each functional's single points. The model has only the film's own surface and buries free carbon only where a quantity says so, so it can miss the decomposition that ends a real window. It assumes that by-products never return, so that an uphill cycle can run, that a dose of Si or B limits itself, and that just one layer of a compound film can react in a cycle, and mixes freely. It also assumes that H and a co-reactant's own species don't crowd the precursor's, though in DFT's layers they do. Many windows rest on that, so a note gives rev-vdW-DF2's value with shared crowding where it differs. Each cycle has its own list of steps, whose choice can change a carbon-bearing precursor's growth hundreds of times, and decide whether there is any. A full layer can jam, since a step's products need their whole size in it, which can give a false lack of growth. Growth can be very sensitive to those sizes: making one residue 7% smaller cut one cycle's a hundredfold, and giving fragments that differ only in H their own sizes, in place of one, moved some onsets by over 200 K, in several functionals alike. Growth counts as the film's where it's near its composition, the precursor doesn't go on depositing with its residues, and no one foreign solid stays favoured, with over one atom a nm² of its foreign elements on the face, through all the doses (in unlimited growth, the precursor's) of the last cycle, or of most of the last ones where they swing. One usually is after some dose, so a real film may be impure. Growth doesn't count as self-limited where a longer dose of the precursor, or of a co-reactant with Al or Zn, was found to raise the deposit steeply, to several layers. All four functionals put every checked deposition from a halide, a carbonyl or RuO4 too far uphill, by about half of its enthalpy's mean size, so a lack of growth, or etching, may be false even where they agree. This model missed our pass mark against published processes (70% of each outcome right, and temperatures within 50 K, better than guessing their median and 75% in order). So did an earlier version, whose cases guided its changes. It ran at its own doses, on flat faces, and is fitted to no case, but wasn't built blind to any. Growth counted, self-limited or not, at any temperature that the paper tried, unless one foreign solid stayed favoured. The figures are rev-vdW-DF2's. Its new cases are too few for a pass. Of 6 processes that grew the metal, it grew it in 3, but all of those are just old cases with one more dose. In 6 that grew an oxide or a nitride, it grew no metal, but nothing else either. For 7 precursors, its temperatures of decomposition were a mean 219 K from the published ones (42% of the absolute temperature; +162 K with its sign), or 120 K (23%; +40 K) if their carbon can become graphite, against 85 K for guessing their median. Many of the published ones are only upper bounds, and one is disputed. On the old cases, which are no test of the changes, it grew the metal in 19 of the 24 that did (RPBE in 4, and rev-vdW-DF2 in 2 if every adsorbate crowds every other), and wrongly in 3 of the 11 that didn't. It was off by 78 K (16%; +58 K) in 18 lowest reported temperatures of growth, against 47 K for guessing, and by 267 K (50%; +255 K) in 8 of decomposition, or 126 K (24%; +37 K) with graphite, against 86 K. Temperatures outside 50 to 650 °C count as those ends, and without graphite 9 of the 15 precursors didn't decompose below 650 °C. Most of the processes that grew the metal burn the ligands of Ru, Rh or Ir, and none confirms the model's growth from a chloride, or of a silicide or an aluminide. The model also missed our pass mark on published processes for Co, Cu, Ni, Pt, W and four nitrides, with no silicide or aluminide among them. They were listed beforehand, but the model was then changed after runs on closely related cycles, and a few weren't calculated. In rev-vdW-DF2 it grew the metal in 13 of 15 that did (7 if every adsorbate crowds every other, and 4 in RPBE), though two of those were only a Cu precursor's own decomposition. The count stayed at 13 until more of nitrogen's steps were added, which made it 14, but that came after these results had been seen, so the gain is no test. It grew the metal in just 2 of 12 more that had been set aside as poorer tests. It grew a conducting nitride in 2 of 10 that did, and only from 450 °C. Of 28 that gave an oxide, another nitride or nothing, it wrongly grew the conductor in 11 (4 with that crowding), and nothing in 14. With O₂ or O₃ as the only co-reactant, all 12 processes of Co, Cu, Ni and W really gave oxides, but it gave the metal in 7. It was off by a mean 122 K (23% of the absolute temperature; +89 K with its sign) in 11 lowest reported temperatures of growth, most of all on the nitrides, against 79 K for guessing their median. In 11 temperatures of decomposition, many only bounds and none on Cu or Ni, it was off by 264 K (51%; +264 K), or 135 K (26%; +84 K) with graphite, against 66 K. Those figures count as 650 °C the 2 that didn't grow below that, and the 7 that didn't decompose (1 with graphite)."], "members": [{"member": "Mo(110)", "note": "None up to 923 K in rev-vdW-DF2 and RPBE. That rate is an upper bound, and the pressure can be several powers of ten off, so any etching, onset or end of growth there is unsure.", "r²SCAN+rVV10": 448.0, "optB88-vdW": 423.0}, {"member": "Mo₃Si(110)", "note": "None up to 923 K in rev-vdW-DF2, r²SCAN+rVV10, optB88-vdW and RPBE. That rate is an upper bound, and the pressure can be several powers of ten off, so any etching, onset or end of growth there is unsure. Near or below the simulated amounts of F*, DFT's layers rebuild the face or react, so their saturation is unsure, and a real face may go on reacting."}, {"member": "Mo₅Si₃(110)", "note": "None up to 923 K in rev-vdW-DF2, optB88-vdW and RPBE. Any metal from the precursor by itself grows at this compound face's rates, though it would soon cover the face, so such growth may be false. That rate is an upper bound, and the pressure can be several powers of ten off, so any etching, onset or end of growth there is unsure. Near or below the simulated amounts of F*, DFT's layers rebuild the face or react, so their saturation is unsure, and a real face may go on reacting.", "r²SCAN+rVV10": 523.0}, {"member": "hexagonal MoSi₂(10-11)", "note": "None up to 923 K in rev-vdW-DF2, r²SCAN+rVV10, optB88-vdW and RPBE. That rate is an upper bound, and the pressure can be several powers of ten off, so any etching, onset or end of growth there is unsure. Near or below the simulated amounts of F*, DFT's layers rebuild the face or react, so their saturation is unsure, and a real face may go on reacting."}, {"member": "tetragonal MoSi₂(110)", "note": "None up to 923 K in r²SCAN+rVV10 and RPBE. Any metal from the precursor by itself grows at this compound face's rates, though it would soon cover the face, so such growth may be false. That rate is an upper bound, and the pressure can be several powers of ten off, so any etching, onset or end of growth there is unsure.", "rev-vdW-DF2": 698.0, "optB88-vdW": 698.0}, {"member": "tetragonal MoSi₂(112)", "note": "None up to 923 K in RPBE. Perhaps lower in rev-vdW-DF2 and optB88-vdW. Any metal from the precursor by itself grows at this compound face's rates, though it would soon cover the face, so such growth may be false. That rate is an upper bound, and the pressure can be several powers of ten off, so any etching, onset or end of growth there is unsure. Near or below the simulated amounts of F*, DFT's layers rebuild the face or react, so their saturation is unsure, and a real face may go on reacting.", "rev-vdW-DF2": 323.0, "r²SCAN+rVV10": 398.0, "optB88-vdW": 323.0}], "agreement": {"margin": 25.0, "all methods": {"on_each_member's_sign": {"agree": 3, "disagree": 0}, "on_each_pair's_order": {"agree": 2, "disagree": 0}}, "optB88-vdW against r²SCAN+rVV10": {"on_each_member's_sign": {"agree": 2, "disagree": 0}, "on_each_pair's_order": {"agree": 1, "disagree": 0}, "mean_difference": -50.0, "mean_absolute_difference_as_percent_of_the_mean_size": 11.8}}}, {"quantity": "the width of the film's window of self-limited growth up to 400 °C, in K (25 for each temperature in it)", "methods_and_checks": ["Our own mean-field simulations of thermal ALD on one face of the film, every 25 °C from 50 to 650 °C, with rate constants from plane-wave DFT: rev-vdW-DF2's structures and vibrations, and each functional's single points. The model has only the film's own surface and buries free carbon only where a quantity says so, so it can miss the decomposition that ends a real window. It assumes that by-products never return, so that an uphill cycle can run, that a dose of Si or B limits itself, and that just one layer of a compound film can react in a cycle, and mixes freely. It also assumes that H and a co-reactant's own species don't crowd the precursor's, though in DFT's layers they do. Many windows rest on that, so a note gives rev-vdW-DF2's value with shared crowding where it differs. Each cycle has its own list of steps, whose choice can change a carbon-bearing precursor's growth hundreds of times, and decide whether there is any. A full layer can jam, since a step's products need their whole size in it, which can give a false lack of growth. Growth can be very sensitive to those sizes: making one residue 7% smaller cut one cycle's a hundredfold, and giving fragments that differ only in H their own sizes, in place of one, moved some onsets by over 200 K, in several functionals alike. Growth counts as the film's where it's near its composition, the precursor doesn't go on depositing with its residues, and no one foreign solid stays favoured, with over one atom a nm² of its foreign elements on the face, through all the doses (in unlimited growth, the precursor's) of the last cycle, or of most of the last ones where they swing. One usually is after some dose, so a real film may be impure. Growth doesn't count as self-limited where a longer dose of the precursor, or of a co-reactant with Al or Zn, was found to raise the deposit steeply, to several layers. All four functionals put every checked deposition from a halide, a carbonyl or RuO4 too far uphill, by about half of its enthalpy's mean size, so a lack of growth, or etching, may be false even where they agree. This model missed our pass mark against published processes (70% of each outcome right, and temperatures within 50 K, better than guessing their median and 75% in order). So did an earlier version, whose cases guided its changes. It ran at its own doses, on flat faces, and is fitted to no case, but wasn't built blind to any. Growth counted, self-limited or not, at any temperature that the paper tried, unless one foreign solid stayed favoured. The figures are rev-vdW-DF2's. Its new cases are too few for a pass. Of 6 processes that grew the metal, it grew it in 3, but all of those are just old cases with one more dose. In 6 that grew an oxide or a nitride, it grew no metal, but nothing else either. For 7 precursors, its temperatures of decomposition were a mean 219 K from the published ones (42% of the absolute temperature; +162 K with its sign), or 120 K (23%; +40 K) if their carbon can become graphite, against 85 K for guessing their median. Many of the published ones are only upper bounds, and one is disputed. On the old cases, which are no test of the changes, it grew the metal in 19 of the 24 that did (RPBE in 4, and rev-vdW-DF2 in 2 if every adsorbate crowds every other), and wrongly in 3 of the 11 that didn't. It was off by 78 K (16%; +58 K) in 18 lowest reported temperatures of growth, against 47 K for guessing, and by 267 K (50%; +255 K) in 8 of decomposition, or 126 K (24%; +37 K) with graphite, against 86 K. Temperatures outside 50 to 650 °C count as those ends, and without graphite 9 of the 15 precursors didn't decompose below 650 °C. Most of the processes that grew the metal burn the ligands of Ru, Rh or Ir, and none confirms the model's growth from a chloride, or of a silicide or an aluminide. The model also missed our pass mark on published processes for Co, Cu, Ni, Pt, W and four nitrides, with no silicide or aluminide among them. They were listed beforehand, but the model was then changed after runs on closely related cycles, and a few weren't calculated. In rev-vdW-DF2 it grew the metal in 13 of 15 that did (7 if every adsorbate crowds every other, and 4 in RPBE), though two of those were only a Cu precursor's own decomposition. The count stayed at 13 until more of nitrogen's steps were added, which made it 14, but that came after these results had been seen, so the gain is no test. It grew the metal in just 2 of 12 more that had been set aside as poorer tests. It grew a conducting nitride in 2 of 10 that did, and only from 450 °C. Of 28 that gave an oxide, another nitride or nothing, it wrongly grew the conductor in 11 (4 with that crowding), and nothing in 14. With O₂ or O₃ as the only co-reactant, all 12 processes of Co, Cu, Ni and W really gave oxides, but it gave the metal in 7. It was off by a mean 122 K (23% of the absolute temperature; +89 K with its sign) in 11 lowest reported temperatures of growth, most of all on the nitrides, against 79 K for guessing their median. In 11 temperatures of decomposition, many only bounds and none on Cu or Ni, it was off by 264 K (51%; +264 K), or 135 K (26%; +84 K) with graphite, against 66 K. Those figures count as 650 °C the 2 that didn't grow below that, and the 7 that didn't decompose (1 with graphite)."], "members": [{"member": "Mo(110)", "note": "With shared crowding, 0 K. At 250 °C rev-vdW-DF2 favours solid Si after SiH4, by 2.54 eV an atom. The model keeps such atoms on top, for another dose to remove, so a real film may be less pure, or that solid. That rate is an upper bound, and the pressure can be several powers of ten off, so any etching, onset or end of growth there is unsure.", "r²SCAN+rVV10": 300.0}, {"member": "Mo₃Si(110)", "note": "That rate is an upper bound, and the pressure can be several powers of ten off, so any etching, onset or end of growth there is unsure. In rev-vdW-DF2 at 175 to 400 °C a dose converts or removes nearly all of the main solid in the one layer within reach, so with a deeper reach it might go on. Near or below the simulated amounts of F*, DFT's layers rebuild the face or react, so their saturation is unsure, and a real face may go on reacting.", "rev-vdW-DF2": 0.0, "r²SCAN+rVV10": 0.0, "optB88-vdW": 0.0, "RPBE": 0.0}, {"member": "Mo₅Si₃(110)", "note": "Any metal from the precursor by itself grows at this compound face's rates, though it would soon cover the face, so such growth may be false. That rate is an upper bound, and the pressure can be several powers of ten off, so any etching, onset or end of growth there is unsure. Growth counts as self-limited at 300 to 650 °C in r²SCAN+rVV10, though it's unlimited at a lower temperature. Only thresholds tell the two apart, so it may still rise in step with the dose. Near or below the simulated amounts of F*, DFT's layers rebuild the face or react, so their saturation is unsure, and a real face may go on reacting.", "rev-vdW-DF2": 0.0, "r²SCAN+rVV10": 0.0, "optB88-vdW": 0.0, "RPBE": 0.0}, {"member": "hexagonal MoSi₂(10-11)", "note": "With shared crowding, 75 K. That rate is an upper bound, and the pressure can be several powers of ten off, so any etching, onset or end of growth there is unsure. In rev-vdW-DF2 at 125 to 400 °C a dose converts or removes nearly all of the main solid in the one layer within reach, so with a deeper reach it might go on. Near or below the simulated amounts of F*, DFT's layers rebuild the face or react, so their saturation is unsure, and a real face may go on reacting.", "optB88-vdW": 250.0, "RPBE": 25.0}, {"member": "tetragonal MoSi₂(110)", "note": "With shared crowding, 300 K. Any metal from the precursor by itself grows at this compound face's rates, though it would soon cover the face, so such growth may be false. That rate is an upper bound, and the pressure can be several powers of ten off, so any etching, onset or end of growth there is unsure. Such swings need the model's uniform layer, and may not be real. In rev-vdW-DF2 at 175 to 400 °C a dose converts or removes nearly all of the main solid in the one layer within reach, so with a deeper reach it might go on.", "RPBE": 175.0}, {"member": "tetragonal MoSi₂(112)", "note": "Any metal from the precursor by itself grows at this compound face's rates, though it would soon cover the face, so such growth may be false. That rate is an upper bound, and the pressure can be several powers of ten off, so any etching, onset or end of growth there is unsure. Only thresholds tell the two apart, so it may still rise in step with the dose. In rev-vdW-DF2 at 400 °C a dose converts or removes nearly all of the main solid in the one layer within reach, so with a deeper reach it might go on. Near or below the simulated amounts of F* and Si*, DFT's layers rebuild the face or react, so their saturation is unsure, and a real face may go on reacting.", "rev-vdW-DF2": 0.0, "r²SCAN+rVV10": 125.0, "RPBE": 0.0}]}]}